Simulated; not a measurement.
{"formula": "SnNbF7", "space_group": "P2_1/m", "property": "orbital make-up of the electronic states", "method": {"name": "r²SCAN+rVV10, with Löwdin's projections of the states", "program": "our DFT code", "known_error": "In our tests on 61 crystals, our DFT code and VASP agreed within 0.05 eV on a centre and 1 point on a share nine times in ten, but another choice of orbitals often changes a share by 10 to 60% of itself, and typically moves a centre by 0.1 eV, or by 0.3 for an early metal's d and 0.7 for a metal's p."}, "notes": ["Our DFT code projects the states on free atoms' orbitals, made orthogonal by Löwdin's method, and our own script averages over energy, so counts and shares are approximate.", "A shell's centre is the mean energy of the middle 80% of its filled states, over all its element's atoms, and its marks are the means around their 10% and 90% points. Its count includes its share of the bonds, so a formally empty shell has one too.", "What a shell has below the lowest energy that is counted, as in the 2s bands of N, O and F, is left out, so its count can be short.", "Energies are from the valence-band top, and states are counted down to −12 eV, or −17 for Sn 5s. A shell may have gaps between its marks, so its centre is a mean and needn't be a level. Weight in a distant band can pull a mark far out, and the centre too.", "The shares of the highest filled and the lowest empty state are means over any states that are degenerate with them. Those within 0.3 eV can differ, since a flatter band nearby can outweigh that state.", "The rest of the states lies in shells that aren't named, such as most elements' outer s, or in no orbital, as between the atoms. Most metals' empty p shells aren't projected on, so their neighbours' counts and shares take in part of that weight.", "These states are calculated without spin–orbit coupling, which would split Sn 5p.", "The remaining notes are on the crystal's structure and ground state.", "The gap of a halide in r²SCAN+rVV10 is typically 25 to 35% too narrow, by our tests."], "values": {"filled_shells": {"Sn 5s": {"electrons_per_atom": 1.8, "centre_eV": -2.43, "lower_mark_eV": -7.0, "upper_mark_eV": -0.1}, "Sn 5p": {"electrons_per_atom": 0.7, "centre_eV": -4.28, "lower_mark_eV": -5.9, "upper_mark_eV": -0.7}, "Nb 4d": {"electrons_per_atom": 2.2, "centre_eV": -5.48, "lower_mark_eV": -6.2, "upper_mark_eV": -3.9}, "F 2p": {"electrons_per_atom": 5.5, "centre_eV": -3.75, "lower_mark_eV": -5.8, "upper_mark_eV": -2.3}}, "shares_within_0.3_eV_of_the_valence_band_top_percent": {"Sn 5s": 54, "F 2p": 35, "Sn 5p": 5, "Nb 4d": 3, "the rest": 3}, "shares_within_0.3_eV_of_the_conduction_band_bottom_percent": {"Nb 4d": 71, "F 2p": 21, "Sn 5p": 2, "the rest": 6}, "shares_of_the_highest_filled_state_percent": {"Sn 5s": 55, "F 2p": 36, "Sn 5p": 5, "Nb 4d": 2, "the rest": 2}, "shares_of_the_lowest_empty_state_percent": {"Nb 4d": 71, "F 2p": 18, "Sn 5p": 7, "the rest": 4}}, "structure": {"cell": {"a": 4.877, "b": 7.264, "c": 6.731, "beta": 93.69}, "sites": [["Sn", "2e", 0.0503, 0.25, 0.1698], ["Nb", "2e", 0.5428, 0.25, 0.7015], ["F", "2e", 0.3773, 0.25, 0.4175], ["F", "2e", 0.404, 0.25, 0.9849], ["F", "2e", 0.8494, 0.25, 0.5447], ["F", "4f", 0.2014, 0.571, 0.1486], ["F", "4f", 0.3193, 0.0399, 0.6942]], "relaxed_in": "r²SCAN+rVV10", "starting_structure": "a guess, made by putting other elements into another crystal's structure, and relaxing or resizing it with learned potentials"}, "ground_state": {"method": "r²SCAN+rVV10", "program": "our DFT code", "energy_above_hull_meV_per_atom": 0, "magnetic_order": "none"}, "run_times": {"this_property": ["Our DFT code, r²SCAN+rVV10 single point with density of states (18 atoms, 80 k-points, 864-point k-mesh for the density of states): 37 s on 16 vCPUs (AMD EPYC)."]}}